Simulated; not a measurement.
{"series": "Diffusion of Ag in place of Ni, with one Ni vacancy, along grain boundaries of NiSi (MnP type)", "what_changes": "the boundary", "about": "These values are gathered from the members' own records, and the series may have further members that aren't given here. A pair of members is compared in the methods that have both. The methods disagree on it if two put it in opposite orders, each by more than any stated margin, and it's otherwise too close to tell if one is within that margin. Signs are counted likewise. A percentage is null where the mean size is within the margin. Agreement between methods doesn't show that they're right.", "quantities": [{"quantity": "migration barrier in the easiest direction, in eV", "methods_and_checks": ["r²SCAN forms and saddles in the DFT code, from a learned potential's search, with the other methods as single points on those structures, scaled to their own lattices. They're at 0 K, with one defect in a small periodic cell. Each migration barrier counts from the lowest state in its own cell, so a boundary that binds the mover can have a higher one than the crystal and still carry more. A migration barrier leaves out the cost of forming the defect. Antisites weren't sought beside a guest, while one of the host's own defects stands for any small group that was found with that atom less or more. Too few measurements could be compared to pass or fail our migration barriers in conducting compounds. The mean error of r²SCAN was 1.56 eV for 3 loosely measured activation energies of guests in films of TiN (205% of their size, with all of ours too high). Such measurements disagree widely, and a film may have open gaps between its grains."], "members": [{"member": "(011) twin boundary", "r²SCAN": 2.33, "PBEsol": 2.33, "RPBE": 2.13}, {"member": "(101) twin boundary", "note": "At the boundary a lone Ni vacancy's lowest route passes through antisites in r²SCAN. Those weren't sought systematically beside the guest, so the guest's barrier may be too high, and its values don't compare with that vacancy's.", "r²SCAN": 1.93, "PBEsol": 1.89, "RPBE": 1.68}, {"member": "(110) twin boundary", "note": "For Ag in place of Ni, with one Ni vacancy, at the boundary: in this narrow cell it can travel through its periodic image, by a closed row of displaced atoms or by leaving a part of itself behind, which is no lone defect's route. Such forms, and the hops whose proposed paths do so, were set aside. For Ag in place of Ni, with one Ni vacancy, at the boundary: its route along [001] passes a form with an atom on another element's site, and such routes weren't sought systematically.", "r²SCAN": 2.21, "PBEsol": 2.16, "RPBE": 1.94}], "agreement": {"margin": 0.05, "all methods": {"on_each_member's_sign": {"agree": 3, "disagree": 0}, "on_each_pair's_order": {"agree": 3, "disagree": 0}}, "PBEsol against r²SCAN": {"on_each_member's_sign": {"agree": 3, "disagree": 0}, "on_each_pair's_order": {"agree": 3, "disagree": 0}, "mean_difference": -0.03, "mean_absolute_difference_as_percent_of_the_mean_size": 1.4, "mean_absolute_difference_in_changes_between_members_as_percent_of_their_mean_size": 12.5}, "RPBE against r²SCAN": {"on_each_member's_sign": {"agree": 3, "disagree": 0}, "on_each_pair's_order": {"agree": 3, "disagree": 0}, "mean_difference": -0.24, "mean_absolute_difference_as_percent_of_the_mean_size": 11.1, "mean_absolute_difference_in_changes_between_members_as_percent_of_their_mean_size": 17.5}}}, {"quantity": "segregation energy of the lowest state, in eV (negative where it's bound)", "methods_and_checks": ["r²SCAN forms and saddles in the DFT code, from a learned potential's search, with the other methods as single points on those structures, scaled to their own lattices. They're at 0 K, with one defect in a small periodic cell. Each migration barrier counts from the lowest state in its own cell, so a boundary that binds the mover can have a higher one than the crystal and still carry more. A migration barrier leaves out the cost of forming the defect. Antisites weren't sought beside a guest, while one of the host's own defects stands for any small group that was found with that atom less or more. Too few measurements could be compared to pass or fail our migration barriers in conducting compounds. The mean error of r²SCAN was 1.56 eV for 3 loosely measured activation energies of guests in films of TiN (205% of their size, with all of ours too high). Such measurements disagree widely, and a film may have open gaps between its grains. "], "members": [{"member": "(011) twin boundary", "r²SCAN": -0.66, "PBEsol": -0.61, "RPBE": -0.59}, {"member": "(101) twin boundary", "note": "At the boundary a lone Ni vacancy's lowest route passes through antisites in r²SCAN. Those weren't sought systematically beside the guest, so the guest's barrier may be too high, and its values don't compare with that vacancy's.", "r²SCAN": -1.74, "PBEsol": -1.39, "RPBE": -1.44}, {"member": "(110) twin boundary", "note": "For Ag in place of Ni, with one Ni vacancy, at the boundary: in this narrow cell it can travel through its periodic image, by a closed row of displaced atoms or by leaving a part of itself behind, which is no lone defect's route. Such forms, and the hops whose proposed paths do so, were set aside. For Ag in place of Ni, with one Ni vacancy, at the boundary: its route along [001] passes a form with an atom on another element's site, and such routes weren't sought systematically.", "r²SCAN": -0.89, "PBEsol": -0.78, "RPBE": -0.82}], "agreement": {"margin": 0.05, "all methods": {"on_each_member's_sign": {"agree": 3, "disagree": 0}, "on_each_pair's_order": {"agree": 3, "disagree": 0}}, "PBEsol against r²SCAN": {"on_each_member's_sign": {"agree": 3, "disagree": 0}, "on_each_pair's_order": {"agree": 3, "disagree": 0}, "mean_difference": 0.17, "mean_absolute_difference_as_percent_of_the_mean_size": 15.5, "mean_absolute_difference_in_changes_between_members_as_percent_of_their_mean_size": 27.8}, "RPBE against r²SCAN": {"on_each_member's_sign": {"agree": 3, "disagree": 0}, "on_each_pair's_order": {"agree": 3, "disagree": 0}, "mean_difference": 0.147, "mean_absolute_difference_as_percent_of_the_mean_size": 13.4, "mean_absolute_difference_in_changes_between_members_as_percent_of_their_mean_size": 21.3}}}, {"quantity": "migration barrier in the easiest direction less the perfect crystal's, in eV", "methods_and_checks": ["r²SCAN forms and saddles in the DFT code, from a learned potential's search, with the other methods as single points on those structures, scaled to their own lattices. They're at 0 K, with one defect in a small periodic cell. Each migration barrier counts from the lowest state in its own cell, so a boundary that binds the mover can have a higher one than the crystal and still carry more. A migration barrier leaves out the cost of forming the defect. Antisites weren't sought beside a guest, while one of the host's own defects stands for any small group that was found with that atom less or more. Too few measurements could be compared to pass or fail our migration barriers in conducting compounds. The mean error of r²SCAN was 1.56 eV for 3 loosely measured activation energies of guests in films of TiN (205% of their size, with all of ours too high). Such measurements disagree widely, and a film may have open gaps between its grains."], "members": [{"member": "(011) twin boundary", "r²SCAN": -0.23, "PBEsol": -0.27, "RPBE": -0.17}, {"member": "(101) twin boundary", "note": "At the boundary a lone Ni vacancy's lowest route passes through antisites in r²SCAN. Those weren't sought systematically beside the guest, so the guest's barrier may be too high, and its values don't compare with that vacancy's.", "r²SCAN": -0.64, "PBEsol": -0.7, "RPBE": -0.62}, {"member": "(110) twin boundary", "note": "For Ag in place of Ni, with one Ni vacancy, at the boundary: in this narrow cell it can travel through its periodic image, by a closed row of displaced atoms or by leaving a part of itself behind, which is no lone defect's route. Such forms, and the hops whose proposed paths do so, were set aside. For Ag in place of Ni, with one Ni vacancy, at the boundary: its route along [001] passes a form with an atom on another element's site, and such routes weren't sought systematically.", "r²SCAN": -0.36, "PBEsol": -0.43, "RPBE": -0.35}], "agreement": {"margin": 0.05, "all methods": {"on_each_member's_sign": {"agree": 3, "disagree": 0}, "on_each_pair's_order": {"agree": 3, "disagree": 0}}, "PBEsol against r²SCAN": {"on_each_member's_sign": {"agree": 3, "disagree": 0}, "on_each_pair's_order": {"agree": 3, "disagree": 0}, "mean_difference": -0.0567, "mean_absolute_difference_as_percent_of_the_mean_size": 13.8, "mean_absolute_difference_in_changes_between_members_as_percent_of_their_mean_size": 7.3}, "RPBE against r²SCAN": {"on_each_member's_sign": {"agree": 3, "disagree": 0}, "on_each_pair's_order": {"agree": 3, "disagree": 0}, "mean_difference": 0.03, "mean_absolute_difference_as_percent_of_the_mean_size": 7.3, "mean_absolute_difference_in_changes_between_members_as_percent_of_their_mean_size": 12.2}}}, {"quantity": "activation energy of that mover's dilute flux in the easiest direction less the perfect crystal's, in eV (with the segregation energy counted)", "methods_and_checks": ["r²SCAN forms and saddles in the DFT code, from a learned potential's search, with the other methods as single points on those structures, scaled to their own lattices. They're at 0 K, with one defect in a small periodic cell. Each migration barrier counts from the lowest state in its own cell, so a boundary that binds the mover can have a higher one than the crystal and still carry more. A migration barrier leaves out the cost of forming the defect. Antisites weren't sought beside a guest, while one of the host's own defects stands for any small group that was found with that atom less or more. Too few measurements could be compared to pass or fail our migration barriers in conducting compounds. The mean error of r²SCAN was 1.56 eV for 3 loosely measured activation energies of guests in films of TiN (205% of their size, with all of ours too high). Such measurements disagree widely, and a film may have open gaps between its grains. "], "members": [{"member": "(011) twin boundary", "r²SCAN": -0.89, "PBEsol": -0.87, "RPBE": -0.76}, {"member": "(101) twin boundary", "note": "At the boundary a lone Ni vacancy's lowest route passes through antisites in r²SCAN. Those weren't sought systematically beside the guest, so the guest's barrier may be too high, and its values don't compare with that vacancy's.", "r²SCAN": -2.37, "PBEsol": -2.1, "RPBE": -2.05}, {"member": "(110) twin boundary", "note": "For Ag in place of Ni, with one Ni vacancy, at the boundary: in this narrow cell it can travel through its periodic image, by a closed row of displaced atoms or by leaving a part of itself behind, which is no lone defect's route. Such forms, and the hops whose proposed paths do so, were set aside. For Ag in place of Ni, with one Ni vacancy, at the boundary: its route along [001] passes a form with an atom on another element's site, and such routes weren't sought systematically.", "r²SCAN": -1.25, "PBEsol": -1.22, "RPBE": -1.18}], "agreement": {"margin": 0.05, "all methods": {"on_each_member's_sign": {"agree": 3, "disagree": 0}, "on_each_pair's_order": {"agree": 3, "disagree": 0}}, "PBEsol against r²SCAN": {"on_each_member's_sign": {"agree": 3, "disagree": 0}, "on_each_pair's_order": {"agree": 3, "disagree": 0}, "mean_difference": 0.107, "mean_absolute_difference_as_percent_of_the_mean_size": 7.1, "mean_absolute_difference_in_changes_between_members_as_percent_of_their_mean_size": 16.9}, "RPBE against r²SCAN": {"on_each_member's_sign": {"agree": 3, "disagree": 0}, "on_each_pair's_order": {"agree": 3, "disagree": 0}, "mean_difference": 0.173, "mean_absolute_difference_as_percent_of_the_mean_size": 11.5, "mean_absolute_difference_in_changes_between_members_as_percent_of_their_mean_size": 16.9}}}]}